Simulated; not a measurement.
{"material": "amorphous Si₅₉Y₄₁ oxynitride with 8% N", "family": "silicate, aluminate and oxynitride glasses", "design": {"Al": 0, "Mg": 0, "Sr": 0, "La": 0, "Y": 41, "Sc": 0, "Ta": 0, "Ti": 0, "nitrogen": 8}, "nominal_atomic_percent": {"Si": 21.64, "Y": 15.04, "O": 58.25, "N": 5.07}, "method": "One small cell of this glass, which a learned potential quenched from the melt. r²SCAN in the DFT code relaxed the atoms without spin, in a cell whose volume the potential had set, and HSE06 was run on the result. A gap lies between a cell's highest filled and lowest empty levels at Γ, so tail and defect states count. The formation energy is from the elements' crystals and O₂ and N₂ molecules, with no correction. The quench is many orders of magnitude faster than any real melt's, and the glass has no hydrogen or pores, so a deposited film may be denser or lighter. This composition may crystallise, unmix or lose nitrogen when it is really melted.", "check_against_measurements": "None of these values has been checked against measurements.", "atoms_in_the_cell": {"N": 4, "O": 46, "Si": 17, "Y": 12}, "shows_crystalline_order": false, "formation_energy_ev_per_atom": -3.107, "r2scan_gap_ev": 4.582, "hse06_gap_ev": 5.611, "relaxation": {"converged": true, "steps": 5, "energy_change_ev": -0.104, "largest_force_left_ev_per_angstrom": 0.049}, "structure_from_the_learned_potential": {"cubic_cell_side_angstrom": 10.235, "positions_angstrom": {"N": [[1.397, 9.332, 7.508], [4.422, 8.268, 2.904], [7.399, 8.27, 7.044], [6.982, 4.204, 0.43]], "O": [[4.683, 3.117, 9.109], [3.67, 2.137, 1.432], [0.021, 7.056, 9.23], [6.808, 9.18, 1.576], [3.225, 0.636, 6.339], [4.453, 0.572, 3.784], [6.11, 6.454, 2.004], [5.786, 9.212, 5.137], [9.439, 3.3, 6.726], [4.036, 3.74, 3.556], [4.484, 4.477, 1.024], [1.826, 0.754, 2.832], [9.521, 9.374, 2.622], [8.2, 0.52, 4.428], [6.108, 2.658, 2.439], [7.446, 9.573, 9.31], [5.466, 5.474, 8.721], [7.2, 3.521, 5.301], [1.001, 3.213, 1.374], [0.726, 1.345, 5.949], [2.615, 0.593, 9.57], [9.469, 4.845, 4.551], [4.842, 2.602, 6.195], [0.882, 6.762, 1.371], [1.055, 6.095, 6.499], [8.672, 5.998, 1.834], [3.187, 8.626, 5.222], [2.196, 8.275, 9.905], [8.009, 5.456, 6.764], [4.798, 8.14, 0.332], [1.667, 3.615, 5.651], [1.419, 2.757, 8.176], [3.606, 5.403, 5.863], [1.953, 5.64, 3.946], [7.975, 8.04, 4.356], [2.27, 5.501, 9.66], [10.1, 9.121, 5.301], [9.175, 0.103, 7.481], [6.609, 0.745, 7.212], [0.215, 9.95, 10.214], [5.281, 0.546, 10.219], [7.693, 1.391, 0.736], [4.175, 8.943, 7.749], [8.797, 3.039, 2.283], [5.874, 6.591, 5.275], [7.435, 6.942, 10.08]], "Si": [[8.93, 9.369, 4.12], [8.564, 4.296, 5.735], [0.228, 10.131, 6.529], [6.781, 7.923, 5.476], [6.752, 0.1, 0.364], [7.645, 9.845, 7.664], [1.522, 9.647, 9.264], [5.426, 4.324, 9.87], [5.585, 8.004, 1.713], [1.442, 6.789, 10.074], [2.008, 5.263, 5.541], [7.327, 5.819, 1.007], [4.572, 3.228, 2.141], [2.985, 9.311, 6.727], [0.721, 2.808, 6.764], [4.409, 9.236, 4.26], [7.442, 2.878, 1.473]], "Y": [[5.585, 4.607, 6.541], [2.787, 1.881, 4.51], [4.147, 6.065, 3.771], [0.007, 1.259, 1.81], [5.705, 7.644, 8.705], [3.449, 10.207, 1.374], [2.405, 3.357, 10.015], [0.17, 4.906, 2.605], [4.562, 1.214, 8.039], [9.279, 8.03, 0.859], [9.526, 6.956, 7.201], [6.351, 1.521, 4.978]]}}, "structure_relaxed_by_dft": {"cubic_cell_side_angstrom": 10.235, "positions_angstrom": {"N": [[1.408, 9.314, 7.513], [4.429, 8.289, 2.888], [7.385, 8.285, 7.046], [6.998, 4.212, 0.428]], "O": [[4.73, 3.114, 9.059], [3.642, 2.158, 1.422], [0.032, 7.1, 9.22], [6.814, 9.183, 1.57], [3.222, 0.601, 6.335], [4.447, 0.578, 3.787], [6.114, 6.463, 1.999], [5.813, 9.24, 5.124], [9.417, 3.295, 6.728], [4.051, 3.777, 3.531], [4.476, 4.479, 0.992], [1.823, 0.787, 2.862], [9.543, 9.353, 2.639], [8.221, 0.497, 4.443], [6.096, 2.664, 2.407], [7.45, 9.58, 9.314], [5.467, 5.474, 8.73], [7.171, 3.536, 5.337], [0.991, 3.237, 1.353], [0.707, 1.326, 5.95], [2.63, 0.59, 9.568], [9.463, 4.808, 4.546], [4.797, 2.577, 6.169], [0.889, 6.766, 1.354], [1.046, 6.052, 6.533], [8.669, 6.019, 1.833], [3.228, 8.593, 5.217], [2.204, 8.286, 9.922], [8.03, 5.481, 6.751], [4.82, 8.138, 0.315], [1.649, 3.596, 5.653], [1.393, 2.741, 8.171], [3.584, 5.39, 5.867], [1.937, 5.635, 3.964], [7.977, 8.013, 4.374], [2.269, 5.516, 9.637], [10.09, 9.085, 5.339], [9.181, 0.098, 7.501], [6.609, 0.761, 7.221], [0.233, 9.965, 10.213], [5.287, 0.551, 10.227], [7.706, 1.385, 0.748], [4.182, 8.927, 7.74], [8.789, 3.048, 2.291], [5.839, 6.613, 5.304], [7.435, 6.944, 10.066]], "Si": [[8.935, 9.338, 4.13], [8.555, 4.302, 5.741], [0.23, 10.117, 6.546], [6.771, 7.931, 5.484], [6.753, 0.106, 0.366], [7.643, 9.848, 7.669], [1.536, 9.643, 9.266], [5.437, 4.313, 9.86], [5.59, 8.007, 1.699], [1.448, 6.8, 10.057], [1.983, 5.243, 5.552], [7.333, 5.831, 1.0], [4.565, 3.239, 2.114], [2.995, 9.279, 6.718], [0.696, 2.793, 6.762], [4.433, 9.244, 4.256], [7.446, 2.877, 1.473]], "Y": [[5.552, 4.567, 6.567], [2.824, 1.895, 4.555], [4.109, 6.095, 3.8], [0.02, 1.272, 1.794], [5.724, 7.627, 8.697], [3.445, 0.001, 1.39], [2.377, 3.382, 9.995], [0.151, 4.903, 2.598], [4.546, 1.191, 8.036], [9.288, 8.024, 0.853], [9.537, 6.99, 7.178], [6.384, 1.516, 5.0]]}}, "run_times": ["a learned potential's quench at 7 K/ps in LAMMPS, 4 melts to a run, 4 runs (398 atoms): 3,286 to 3,378 s each on 4 vCPUs (Intel Xeon).", "a learned potential's quench of 6 small cells in LAMMPS (79 atoms): 200 s on 4 vCPUs (AMD EPYC).", "r²SCAN relaxation, 6 runs (79 to 82 atoms): 21 to 116 s each on 16 vCPUs (AMD EPYC, Intel Xeon).", "r²SCAN single point, 6 runs (79 to 82 atoms): 7 to 14 s each on 16 vCPUs (AMD EPYC).", "HSE06 single point, 6 runs (79 to 82 atoms): 18 to 26 s each on 16 vCPUs (AMD EPYC, Intel Xeon)."]}